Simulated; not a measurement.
{"material": "Cmcm NiB(010) on Ibam Ba₂ZnAs₂(010)", "family": "metals on semiconductors and insulators", "design": {"substrate": "Ba2ZnAs2", "film": "NiB", "fit": 1}, "method": "One abrupt interface between two stoichiometric slabs in vacuum, at 0 K, with the film strained to the substrate. Indices are on the axes of each space group's standard setting. Each crystal was relaxed beforehand in r²SCAN+rVV10 in VASP. The learned potential PET-MAD ranked its faces and endings, and with D3 chose the arrangement, and but for magnetic metals and some other magnets set the film's thinning and inner displacements and each slab's far face, which DFT holds as they are. r²SCAN+rVV10 in our DFT code (PAW, 480 eV, dipole correction) relaxed up to 6 Å on each side of the interface, and the same atoms of each slab alone, for up to three pairs of endings. The values are those of the pair with the highest work of separation less the cost of its two cuts, which is the potential's less what the bare slabs gain in DFT. Band edges are those of the unstrained bulk crystals in HSE06, plus any spin–orbit shift from r²SCAN in VASP, lined up by the atoms' potentials in each slab's middle, and followed to the interface along any field there.", "check_against_measurements": {"summary": "The barriers were compared with published measurements on 249 pairs, whatever face was measured and with a pair's two barriers related by its measured gap, and were 0.45 eV off for electrons and 0.53 for holes (root mean square), with the largest misses on wide gaps. Their differences between two substrates under one metal beat predicting none, though for electrons only narrowly without the gaps of over 5 eV, but those between two metals on one substrate didn't: they were 0.44 eV off against 0.38, though 70% of those measured at 0.2 eV or more had the right sign. The works were compared with those of 62 pairs, mostly from liquid drops on ceramics or glass and then raised by 28% (the median by which the solid metals' calculated surface energies exceed their liquids' measured surface tensions), and were 0.76 J/m² too high on average, most of all on nitrides, SiC and diamond, and their differences were worse than predicting none (1.04 against 0.54 J/m²). The dipole is unchecked. Where two metals' barriers were calculated to differ by 0.65 eV or more, the measured difference was typically a third of that, so a ranking of metals is the calculation's, and may not hold in real contacts. The 25 electron barriers that were calculated at 0.6 eV or less, with 1.5 eV or more for holes, were 0.5 eV too low on average. About a fifth of the library was added after this comparison: most of its magnets, ordered alloys and semimetals, every crystal of over 24 atoms, and those with Pr, Nd or a noble gas. Eleven electron barriers with those metals, seven of them Cr's, were then 0.77 eV off, or 0.43 without Cr on BN, which was 2.2 eV too low. Three more were stopped unfinished.", "properties": {"electron barrier": {"bar": "missed, with an error in a change of substrate of 0.63 eV, against a bar of 0.40 and 1.31 for predicting no change", "least_change_taken_as_resolved": "0.65 eV"}, "hole barrier": {"bar": "missed, with an error in a change of substrate of 0.80 eV, against a bar of 0.40 and 1.71 for predicting no change", "least_change_taken_as_resolved": "0.8 eV"}}, "failed": {"a barrier's change between two metals on one substrate": "an error of 0.44 eV, against a bar of 0.40 and 0.38 for predicting no change", "work of separation": "an error in a change of 1.04 J/m², against a bar of 0.45 and 0.54 for predicting no change"}}, "known_limit": "Against measurements of liquid metals on crystals with a gap, this method's works of separation did worse than predicting no change. They are those of ideal, clean faces, and can be many times the measured ones, above all on diamond, SiC and nitrides. Our DFT code often warns that a k-mesh, which is shifted off Γ, lacks the crystal's symmetry. For 107 bulk crystals with that warning, the HSE06 gaps were within 0.1 eV of VASP's. Its effect on the slabs is untested.", "warnings": ["Nothing tests how far the two crystals would react in time, or whether this interface could be grown. Other faces, endings or oxygen contents can give very different values."], "substrate": {"formula": "Ba2ZnAs2", "space_group": "Ibam", "lattice_lengths_A": [6.881, 13.437, 6.543], "face": "(010)", "cells_in_the_ending": 1, "outer_planes_before_relaxing": "Ba₂, As₂ at 0.4 Å, Zn₂ at 1.9 Å", "on_the_relaxed_bare_face": "each element's outermost atom lies at a depth of 0.0 Å for Ba, 0.4 Å for As and 1.9 Å for Zn", "hse06_gap_eV": 1.12, "r2scan_rvv10_gap_without_spin_orbit_coupling_eV": 0.87, "spin_orbit_coupling_included": true, "bare_ionisation_energy_eV": 2.95, "bare_electron_affinity_eV": 1.84}, "film": {"formula": "NiB", "space_group": "Cmcm", "lattice_lengths_A": [2.908, 7.304, 2.959], "face": "(010)", "cells_in_the_ending": 1, "outer_planes_before_relaxing": "Ni, B at 0.6 Å, B at 1.6 Å, Ni at 2.1 Å", "on_the_relaxed_bare_face": "each element's outermost atom lies at a depth of 0.0 Å for Ni and 0.4 Å for B", "note": "The lattice lengths are the unstrained crystal's, and the bare levels the strained film's.", "bare_work_function_eV": 5.11}, "fit": "5 cells of NiB(010) on 1 of Ba₂ZnAs₂(010), with [201] along [001], in 45.0 Å² and 100 atoms; the film is strained by +4.5% and +0.2% in the plane and −1.4% along its normal", "values": {"electron_barrier_eV": 0.57, "hole_barrier_eV": 0.55, "work_of_separation_J_per_m2": 1.08, "shortest_distance_across_A": 2.57, "interface_dipole_eV": 2.71}, "standard_errors": {}, "definitions": {"electron_barrier_eV": "The substrate's conduction edge less the Fermi level.", "hole_barrier_eV": "The Fermi level less the substrate's valence edge.", "work_of_separation_J_per_m2": "The energy to part the interface into two relaxed slabs, with the film still strained.", "shortest_distance_across_A": "The shortest distance between an atom of the substrate and one of the film.", "interface_dipole_eV": "How far joining raises the film's levels against the substrate's, from where a common vacuum level puts them."}, "search": ["the learned potential PET-MAD, with D3's dispersion, relaxed 32 placings, and has a work of separation of 1.20 J/m² for this one", "Ba₂ZnAs₂ ends, before relaxing and in one cell of its face, in Ba₂, As₂ at 0.4 Å, Zn₂ at 1.9 Å", "NiB ends, before relaxing and in one cell of its face, in Ni, B at 0.6 Å, B at 1.6 Å, Ni at 2.1 Å"], "other_endings": [], "bonding": "shortest distance across 2.57 Å (Ni–As, the film's atom first); contacts within 1.17 times their covalent radii and 0.7 Å of both atoms' shortest: Ni–As 4.4 per nm² at 2.57–2.58 Å, Ni–Ba 8.9 per nm² at 2.87–3.43 Å, B–Ba 4.4 per nm² at 3.17–3.32 Å", "structure": {"cell_A": [[6.543, 0.0, 0.0], [0.0, 6.881, 0.0], [0.0, 0.0, 50.4]], "symbols": "Ba Ba As As Zn Zn As As Ba Ba Ba Ba As As Zn Zn As As Ba Ba Ba Ba As As Zn Zn As As Ba Ba Ba Ba As As Zn Zn As As Ba Ba Ni B B Ni Ni B B Ni Ni B B Ni Ni B B Ni Ni B B Ni Ni B B Ni Ni B B Ni Ni B B Ni Ni B B Ni Ni B B Ni Ni B B Ni Ni B B Ni Ni B B Ni Ni B B Ni Ni B B Ni", "substrate_atoms": 40, "positions_from_the_learned_potential_A": [[6.54, 5.43, 7.56], [3.27, 1.46, 7.56], [3.27, 4.83, 8.01], [6.54, 2.06, 8.01], [1.64, 3.45, 9.45], [4.91, 3.45, 9.46], [3.27, 2.05, 10.84], [6.54, 4.84, 10.84], [6.54, 1.34, 11.3], [3.27, 5.55, 11.3], [3.27, 2.1, 14.24], [0.0, 4.78, 14.24], [6.54, 1.39, 14.67], [3.27, 5.5, 14.67], [4.91, 6.88, 16.11], [1.64, 6.88, 16.11], [0.0, 5.5, 17.56], [3.27, 1.39, 17.56], [3.27, 4.78, 17.98], [6.54, 2.1, 17.98], [0.0, 5.54, 20.96], [3.27, 1.34, 20.96], [3.27, 4.83, 21.38], [6.54, 2.06, 21.38], [1.64, 3.44, 22.83], [4.91, 3.44, 22.83], [3.27, 2.06, 24.28], [0.0, 4.83, 24.28], [6.54, 1.34, 24.7], [3.27, 5.54, 24.7], [3.26, 2.08, 27.66], [6.54, 4.81, 27.65], [0.01, 1.38, 28.07], [3.26, 5.52, 28.05], [4.92, 0.01, 29.53], [1.63, 6.87, 29.58], [6.51, 5.57, 31.02], [3.3, 1.28, 31.04], [3.32, 4.76, 31.25], [0.01, 2.15, 31.27], [1.47, 3.17, 42.84], [3.43, 3.86, 42.44], [2.78, 2.48, 41.46], [4.73, 3.17, 40.85], [2.77, 2.48, 39.38], [4.74, 3.17, 38.82], [4.08, 1.79, 37.85], [3.44, 3.87, 37.3], [1.46, 3.18, 35.89], [3.43, 3.88, 35.27], [2.75, 2.53, 34.3], [4.73, 3.16, 33.9], [2.78, 5.92, 42.84], [4.74, 6.61, 42.44], [4.08, 5.23, 41.46], [6.04, 5.92, 40.85], [4.08, 5.23, 39.38], [6.05, 5.92, 38.82], [5.39, 4.55, 37.85], [4.73, 6.6, 37.28], [2.81, 5.98, 35.76], [4.73, 6.62, 35.01], [4.12, 5.21, 34.23], [6.16, 5.87, 33.58], [4.08, 1.79, 42.84], [6.05, 2.48, 42.44], [5.39, 1.11, 41.46], [0.81, 1.79, 40.85], [5.39, 1.1, 39.38], [0.81, 1.79, 38.82], [0.15, 0.41, 37.84], [6.03, 2.46, 37.3], [4.07, 1.73, 35.81], [6.03, 2.49, 35.27], [5.4, 1.13, 34.21], [0.82, 1.84, 33.96], [5.39, 4.54, 42.84], [0.81, 5.23, 42.44], [0.16, 3.86, 41.46], [2.12, 4.54, 40.85], [0.15, 3.86, 39.38], [2.12, 4.54, 38.82], [1.46, 3.17, 37.87], [0.82, 5.26, 37.29], [5.42, 4.59, 35.81], [0.78, 5.29, 35.21], [0.15, 3.87, 34.29], [2.09, 4.51, 33.92], [0.16, 0.42, 42.84], [2.12, 1.11, 42.44], [1.47, 6.61, 41.46], [3.42, 0.42, 40.85], [1.46, 6.61, 39.38], [3.43, 0.42, 38.82], [2.78, 5.93, 37.84], [2.11, 1.09, 37.29], [0.12, 0.35, 35.78], [2.17, 1.06, 35.21], [1.49, 6.63, 34.2], [3.39, 0.75, 33.54]], "relaxed_positions_A": [[6.54, 5.43, 7.56], [3.27, 1.46, 7.56], [3.27, 4.83, 8.01], [6.54, 2.06, 8.01], [1.64, 3.45, 9.45], [4.91, 3.45, 9.46], [3.27, 2.05, 10.84], [6.54, 4.84, 10.84], [6.54, 1.34, 11.3], [3.27, 5.55, 11.3], [3.27, 2.1, 14.24], [0.0, 4.78, 14.24], [6.54, 1.39, 14.67], [3.27, 5.5, 14.67], [4.91, 6.88, 16.11], [1.64, 6.88, 16.11], [0.0, 5.5, 17.56], [3.27, 1.39, 17.56], [3.27, 4.78, 17.98], [6.54, 2.1, 17.98], [0.0, 5.54, 20.96], [3.27, 1.34, 20.96], [3.27, 4.83, 21.38], [6.54, 2.06, 21.38], [1.64, 3.44, 22.83], [4.91, 3.44, 22.83], [3.27, 2.06, 24.28], [0.0, 4.83, 24.28], [6.54, 1.34, 24.7], [3.27, 5.54, 24.7], [3.24, 2.05, 27.67], [6.51, 4.79, 27.66], [-0.02, 1.35, 28.05], [3.22, 5.49, 28.04], [4.88, -0.03, 29.53], [1.6, 6.85, 29.57], [6.47, 5.53, 31.0], [3.27, 1.25, 31.04], [3.26, 4.73, 31.25], [-0.04, 2.11, 31.26], [1.48, 3.19, 42.89], [3.45, 3.88, 42.49], [2.79, 2.5, 41.5], [4.75, 3.19, 40.89], [2.79, 2.5, 39.42], [4.75, 3.19, 38.86], [4.1, 1.81, 37.89], [3.45, 3.89, 37.34], [1.47, 3.19, 35.91], [3.45, 3.9, 35.31], [2.77, 2.55, 34.31], [4.74, 3.2, 33.94], [2.79, 5.94, 42.89], [4.75, 6.63, 42.49], [4.1, 5.25, 41.5], [6.06, 5.94, 40.89], [4.09, 5.25, 39.42], [6.06, 5.94, 38.86], [5.41, 4.57, 37.9], [4.75, 6.63, 37.31], [2.83, 6.01, 35.81], [4.76, 6.63, 34.97], [4.13, 5.21, 34.26], [6.23, 5.78, 33.56], [4.1, 1.81, 42.89], [6.06, 2.5, 42.49], [5.41, 1.12, 41.5], [0.82, 1.81, 40.89], [5.4, 1.12, 39.42], [0.83, 1.81, 38.86], [0.17, 0.43, 37.88], [6.06, 2.47, 37.33], [4.08, 1.77, 35.84], [6.05, 2.51, 35.3], [5.4, 1.17, 34.24], [0.84, 1.83, 33.98], [5.41, 4.56, 42.89], [0.83, 5.25, 42.49], [0.18, 3.88, 41.5], [2.13, 4.56, 40.89], [0.17, 3.88, 39.42], [2.14, 4.56, 38.86], [1.48, 3.19, 37.91], [0.83, 5.26, 37.32], [5.43, 4.61, 35.85], [0.81, 5.3, 35.25], [0.18, 3.86, 34.29], [2.13, 4.55, 33.96], [0.18, 0.43, 42.89], [2.14, 1.12, 42.49], [1.48, 6.63, 41.5], [3.44, 0.43, 40.89], [1.48, 6.63, 39.42], [3.45, 0.43, 38.86], [2.8, 5.95, 37.89], [2.13, 1.12, 37.32], [0.14, 0.36, 35.81], [2.17, 1.09, 35.25], [1.51, 6.64, 34.2], [3.35, 0.75, 33.56]], "largest_force_eV_per_A": 0.027}, "run_times": ["structure search with the learned potential PET-MAD and D3 (100 atoms): 184 s on 16 vCPUs (AMD EPYC).", "r²SCAN+rVV10 potentials and edges of a bulk crystal in our DFT code (10 atoms): 11 s on 16 vCPUs (AMD EPYC).", "HSE06 band edges of a bulk crystal in our DFT code (10 atoms): 13 s on 16 vCPUs (AMD EPYC).", "r²SCAN+rVV10 relaxation of a slab in our DFT code, 3 runs (40 to 100 atoms): 56 to 527 s each on 16 vCPUs (Intel Xeon).", "r²SCAN+rVV10 single point of a slab in our DFT code, 3 runs (40 to 100 atoms): 80 to 384 s each on 16 vCPUs (AMD EPYC, Intel Xeon)."]}